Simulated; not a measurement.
{"series": "Ordered monolayers: R–SO₃H → RSO₃* + ½ H₂; bare Co(0001); 3.17 molecules per nm²", "what_changes": "the tail", "about": "These values are gathered from the members' own records, and the series may have further members that aren't given here. A pair of members is compared in the methods that have both. The methods disagree on it if two put it in opposite orders, each by more than any stated margin, and it's otherwise too close to tell if one is within that margin. Signs are counted likewise. A percentage is null where the mean size is within the margin. Agreement between methods doesn't show that they're right.", "quantities": [{"quantity": "the energy of the equation, per molecule, in eV", "methods_and_checks": ["Plane-wave PAW DFT in VASP 6.6.1, at 0 K with no vibrations. rev-vdW-DF2 relaxed the structures, and r²SCAN+rVV10, optB88-vdW and BEEF-vdW are single points on those. These calculations missed our marks against measured monolayers, as their changes of work function are off by 69 to 87%, mostly too negative, and their energies are unchecked. A second, harder search of 55 random layers found a packing over 0.1 eV lower for 3 of them, by up to 0.3 eV (16%). It moved their changes of work function, which depend strongly on the packing, by about 0.14 eV (12%) on average, and by up to 1.6 eV."], "members": [{"member": "R = butyl", "rev-vdW-DF2": -1.57, "r²SCAN+rVV10": -1.78, "optB88-vdW": -1.8, "BEEF-vdW": -1.07}, {"member": "R = phenyl", "note": "A ring has leant over, and binds the metal through its own carbons, so its values are unlike an upright layer's, which in BEEF-vdW is often the lower.", "rev-vdW-DF2": -2.14, "r²SCAN+rVV10": -2.15, "optB88-vdW": -2.17, "BEEF-vdW": -1.06}, {"member": "R = octyl", "rev-vdW-DF2": -1.83, "r²SCAN+rVV10": -1.92, "optB88-vdW": -2.21, "BEEF-vdW": -1.42}, {"member": "R = 1H,1H,2H,2H-perfluorodecyl", "rev-vdW-DF2": -1.98, "r²SCAN+rVV10": -2.36, "optB88-vdW": -2.56, "BEEF-vdW": -1.78}, {"member": "R = dodecyl", "rev-vdW-DF2": -2.15, "r²SCAN+rVV10": -2.22, "optB88-vdW": -2.65, "BEEF-vdW": -1.79}, {"member": "R = octadecyl", "rev-vdW-DF2": -2.69, "r²SCAN+rVV10": -2.79, "optB88-vdW": -3.42, "BEEF-vdW": -2.11}], "agreement": {"margin": 0.1, "all methods": {"on_each_member's_sign": {"agree": 6, "disagree": 0}, "on_each_pair's_order": {"agree": 10, "disagree": 3, "too_close_to_tell": 2}}, "r²SCAN+rVV10 against rev-vdW-DF2": {"on_each_member's_sign": {"agree": 6, "disagree": 0}, "on_each_pair's_order": {"agree": 12, "disagree": 2, "too_close_to_tell": 1}, "mean_difference": -0.143, "mean_absolute_difference_as_percent_of_the_mean_size": 7.0, "mean_absolute_difference_in_changes_between_members_as_percent_of_their_mean_size": 33.9}, "optB88-vdW against rev-vdW-DF2": {"on_each_member's_sign": {"agree": 6, "disagree": 0}, "on_each_pair's_order": {"agree": 11, "disagree": 1, "too_close_to_tell": 3}, "mean_difference": -0.408, "mean_absolute_difference_as_percent_of_the_mean_size": 19.8, "mean_absolute_difference_in_changes_between_members_as_percent_of_their_mean_size": 69.5}, "BEEF-vdW against rev-vdW-DF2": {"on_each_member's_sign": {"agree": 6, "disagree": 0}, "on_each_pair's_order": {"agree": 10, "disagree": 2, "too_close_to_tell": 3}, "mean_difference": 0.522, "mean_absolute_difference_as_percent_of_the_mean_size": 25.3, "mean_absolute_difference_in_changes_between_members_as_percent_of_their_mean_size": 76.6}}}, {"quantity": "the change of work function, in eV", "methods_and_checks": ["Plane-wave PAW DFT in VASP 6.6.1, at 0 K with no vibrations. rev-vdW-DF2 relaxed the structures, and r²SCAN+rVV10, optB88-vdW and BEEF-vdW are single points on those. These calculations missed our marks against measured monolayers, as their changes of work function are off by 69 to 87%, mostly too negative, and their energies are unchecked. A second, harder search of 55 random layers found a packing over 0.1 eV lower for 3 of them, by up to 0.3 eV (16%). It moved their changes of work function, which depend strongly on the packing, by about 0.14 eV (12%) on average, and by up to 1.6 eV."], "members": [{"member": "R = butyl", "rev-vdW-DF2": -2.11, "r²SCAN+rVV10": -2.16, "optB88-vdW": -2.06, "BEEF-vdW": -1.95}, {"member": "R = phenyl", "note": "A ring has leant over, and binds the metal through its own carbons, so its values are unlike an upright layer's, which in BEEF-vdW is often the lower.", "rev-vdW-DF2": -0.66, "r²SCAN+rVV10": -0.7, "optB88-vdW": -0.62, "BEEF-vdW": -0.46}, {"member": "R = octyl", "rev-vdW-DF2": -0.01, "r²SCAN+rVV10": -0.06, "optB88-vdW": 0.05, "BEEF-vdW": 0.16}, {"member": "R = 1H,1H,2H,2H-perfluorodecyl", "rev-vdW-DF2": -0.55, "r²SCAN+rVV10": -0.59, "optB88-vdW": -0.5, "BEEF-vdW": -0.35}, {"member": "R = dodecyl", "rev-vdW-DF2": -0.12, "r²SCAN+rVV10": -0.18, "optB88-vdW": -0.07, "BEEF-vdW": 0.05}, {"member": "R = octadecyl", "rev-vdW-DF2": -0.14, "r²SCAN+rVV10": -0.19, "optB88-vdW": -0.09, "BEEF-vdW": 0.03}], "agreement": {"margin": 0.3, "all methods": {"on_each_member's_sign": {"agree": 3, "disagree": 0, "too_close_to_tell": 3}, "on_each_pair's_order": {"agree": 11, "disagree": 0, "too_close_to_tell": 4}}, "r²SCAN+rVV10 against rev-vdW-DF2": {"on_each_member's_sign": {"agree": 3, "disagree": 0, "too_close_to_tell": 3}, "on_each_pair's_order": {"agree": 11, "disagree": 0, "too_close_to_tell": 4}, "mean_difference": -0.0483, "mean_absolute_difference_as_percent_of_the_mean_size": 8.1, "mean_absolute_difference_in_changes_between_members_as_percent_of_their_mean_size": 1.0}, "optB88-vdW against rev-vdW-DF2": {"on_each_member's_sign": {"agree": 3, "disagree": 0, "too_close_to_tell": 3}, "on_each_pair's_order": {"agree": 11, "disagree": 0, "too_close_to_tell": 4}, "mean_difference": 0.05, "mean_absolute_difference_as_percent_of_the_mean_size": 8.4, "mean_absolute_difference_in_changes_between_members_as_percent_of_their_mean_size": 0.8}, "BEEF-vdW against rev-vdW-DF2": {"on_each_member's_sign": {"agree": 3, "disagree": 0, "too_close_to_tell": 3}, "on_each_pair's_order": {"agree": 11, "disagree": 0, "too_close_to_tell": 4}, "mean_difference": 0.178, "mean_absolute_difference_as_percent_of_the_mean_size": 29.8, "mean_absolute_difference_in_changes_between_members_as_percent_of_their_mean_size": 2.3}}}]}